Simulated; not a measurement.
{"material": "Fm-3m Cu(110) on P2₁/c LaTaO₄(001)", "family": "metals on semiconductors and insulators", "design": {"substrate": "LaTaO4", "film": "Cu", "fit": 1}, "method": "One abrupt interface between two stoichiometric slabs in vacuum, at 0 K, with the film strained to the substrate. Each crystal was relaxed beforehand in r²SCAN+rVV10 in VASP. The learned potential PET-MAD ranked its faces and endings, and with D3 chose the arrangement, and but for a ferromagnet set the film's thinning and inner displacements and each slab's far face, which DFT holds as they are. r²SCAN+rVV10 in our DFT code (PAW, 480 eV, dipole correction) relaxed up to 6 Å on each side of the interface, and the same atoms of each slab alone, for up to three pairs of endings. The values are those of the pair with the highest work of separation less what its two cuts cost in the potential. Band edges are those of the unstrained bulk crystals in HSE06, plus any spin–orbit shift from r²SCAN in VASP, lined up by the atoms' potentials in each slab's middle, and followed to the interface along any field there.", "check_against_measurements": {"summary": "The barriers were compared with published measurements on 249 pairs, whatever face was measured and with a pair's two barriers related by its measured gap, and were 0.45 eV off for electrons and 0.53 for holes (root mean square), with the largest misses on wide gaps. Their differences between two substrates under one metal beat predicting none, though for electrons only narrowly without the gaps of over 5 eV, but those between two metals on one substrate didn't: they were 0.44 eV off against 0.38, though 70% of those measured at 0.2 eV or more had the right sign. The works were compared with those of 62 pairs, mostly from liquid drops on ceramics or glass and then raised by 28% (the median by which the solid metals' calculated surface energies exceed their liquids' measured surface tensions), and were 0.76 J/m² too high on average, most of all on nitrides, SiC and diamond, and their differences were worse than predicting none (1.04 against 0.54 J/m²). The dipole is unchecked. Where two metals' barriers were calculated to differ by 0.65 eV or more, the measured difference was typically a third of that, so a ranking of metals is the calculation's, and may not hold in real contacts. The 25 electron barriers that were calculated at 0.6 eV or less, with 1.5 eV or more for holes, were 0.5 eV too low on average. About a fifth of the library was added after this comparison: most of its magnets, ordered alloys and semimetals, every crystal of over 24 atoms, and those with Pr, Nd or a noble gas. Eleven electron barriers with those metals, seven of them Cr's, were then 0.77 eV off, or 0.43 without Cr on BN, which was 2.2 eV too low. Three more were stopped unfinished.", "properties": {"electron barrier": {"bar": "missed, with an error in a change of substrate of 0.63 eV, against a bar of 0.40 and 1.31 for predicting no change", "least_change_taken_as_resolved": "0.65 eV"}, "hole barrier": {"bar": "missed, with an error in a change of substrate of 0.80 eV, against a bar of 0.40 and 1.71 for predicting no change", "least_change_taken_as_resolved": "0.8 eV"}}, "failed": {"a barrier's change between two metals on one substrate": "an error of 0.44 eV, against a bar of 0.40 and 0.38 for predicting no change", "work of separation": "an error in a change of 1.04 J/m², against a bar of 0.45 and 0.54 for predicting no change"}}, "known_limit": "Against measurements of liquid metals on crystals with a gap, this method's works of separation did worse than predicting no change. They are those of ideal, clean faces, and can be many times the measured ones, above all on diamond, SiC and nitrides.", "warnings": ["Nothing tests whether the two crystals would react, or whether this interface could be grown. Other faces, endings or oxygen contents can give very different values."], "substrate": {"formula": "LaTaO4", "space_group": "P2_1/c", "lattice_lengths_A": [7.617, 5.561, 7.799], "face": "(001)", "cells_in_the_ending": 1, "outer_planes_before_relaxing": "O, La at 0.3 Å, O₂ at 0.8 Å, TaO at 1.2 Å", "hse06_gap_eV": 5.0, "spin_orbit_coupling_included": true, "bare_ionisation_energy_eV": 6.78, "bare_electron_affinity_eV": 1.78}, "film": {"formula": "Cu", "space_group": "Fm-3m", "lattice_lengths_A": [3.569, 3.569, 3.569], "face": "(110)", "cells_in_the_ending": 1, "outer_planes_before_relaxing": "Cu, Cu at 1.3 Å, Cu at 2.5 Å", "bare_work_function_eV": 4.44}, "fit": "9 cells of Cu(110) on 2 of LaTaO₄(001), with [1-1-4] along [100], in 84.7 Å² and 210 atoms; the film is strained by +3.9% and +0.6% in the plane and −1.0% along its normal", "values": {"electron_barrier_eV": 1.09, "hole_barrier_eV": 3.91, "work_of_separation_J_per_m2": 1.0, "shortest_distance_across_A": 1.9, "interface_dipole_eV": 1.58}, "standard_errors": {}, "definitions": {"electron_barrier_eV": "The substrate's conduction edge less the Fermi level.", "hole_barrier_eV": "The Fermi level less the substrate's valence edge.", "work_of_separation_J_per_m2": "The energy to part the interface into two relaxed slabs, with the film still strained.", "shortest_distance_across_A": "The shortest distance between an atom of the substrate and one of the film.", "interface_dipole_eV": "How far joining raises the film's levels against the substrate's, from where a common vacuum level puts them."}, "search": ["the learned potential PET-MAD, with D3's dispersion, relaxed 32 placings, and has a work of separation of 1.08 J/m² for this one", "LaTaO₄ ends, before relaxing and in one cell of its face, in O, La at 0.3 Å, O₂ at 0.8 Å, TaO at 1.2 Å"], "other_endings": [], "bonding": "shortest distance across 1.90 Å (Cu–O, the film's atom first); contacts within 1.17 times their covalent radii and 0.7 Å of both atoms' shortest: Cu–O 5.9 per nm² at 1.90–2.11 Å, Cu–La 2.4 per nm² at 2.67–2.73 Å, Cu–Ta 2.4 per nm² at 3.11–3.17 Å", "structure": {"cell_A": [[0.0, 7.617, 0.0], [-11.122, 0.0, 0.0], [0.0, 0.0, 44.8]], "symbols": "O La O O Ta O O Ta O O La O O La O O Ta O O Ta O O La O O La O O Ta O O Ta O O La O O La O O Ta O O Ta O O La O O La O O Ta O O Ta O O La O O La O O Ta O O Ta O O La O O La O O Ta O O Ta O O La O O La O O Ta O O Ta O O La O O La O O Ta O O Ta O O La O O La O O Ta O O Ta O O La O Cu Cu Cu Cu Cu Cu Cu Cu Cu Cu Cu Cu Cu Cu Cu Cu Cu Cu Cu Cu Cu Cu Cu Cu Cu Cu Cu Cu Cu Cu Cu Cu Cu Cu Cu Cu Cu Cu Cu Cu Cu Cu Cu Cu Cu Cu Cu Cu Cu Cu Cu Cu Cu Cu Cu Cu Cu Cu Cu Cu Cu Cu Cu Cu Cu Cu Cu Cu Cu Cu Cu Cu Cu Cu Cu Cu Cu Cu Cu Cu Cu Cu Cu Cu Cu Cu Cu Cu Cu Cu", "substrate_atoms": 120, "positions_from_the_learned_potential_A": [[-0.89, 6.21, 6.97], [-4.34, 5.05, 7.35], [-2.9, 2.76, 7.53], [-5.4, 3.07, 7.83], [-4.17, 1.6, 8.26], [-3.31, 7.52, 7.91], [-0.43, 0.77, 8.77], [-1.44, 6.75, 8.64], [-2.75, 5.23, 9.03], [-0.05, 5.52, 9.29], [-1.47, 3.27, 9.52], [-3.57, 1.87, 10.0], [-1.82, 7.11, 10.78], [-4.02, 5.93, 11.09], [-5.51, 3.44, 11.37], [-2.88, 3.9, 11.64], [-4.08, 2.32, 11.95], [-5.05, 0.64, 11.97], [-2.31, 1.58, 12.58], [-1.3, 7.52, 12.65], [-0.09, 5.93, 12.89], [-2.73, 6.33, 13.13], [-1.27, 3.96, 13.44], [-4.64, 2.68, 13.78], [-0.92, 0.3, 14.57], [-4.29, 6.64, 14.91], [-2.84, 4.27, 15.22], [-5.47, 4.67, 15.46], [-4.26, 3.08, 15.7], [-3.25, 1.4, 15.77], [-0.47, 2.35, 16.4], [-1.48, 0.68, 16.47], [-2.69, 6.71, 16.71], [-0.06, 7.1, 16.95], [-1.51, 4.73, 17.26], [-3.7, 3.46, 17.6], [-1.86, 1.07, 18.39], [-4.05, 7.41, 18.73], [-5.51, 5.04, 19.04], [-2.87, 5.44, 19.28], [-4.08, 3.85, 19.53], [-5.09, 2.18, 19.6], [-2.29, 3.12, 20.26], [-1.3, 1.45, 20.24], [-0.08, 7.52, 20.58], [-2.71, 0.3, 20.8], [-1.24, 5.49, 21.05], [-4.67, 4.18, 21.42], [-0.84, 1.86, 22.29], [-4.25, 0.53, 22.63], [-2.87, 5.8, 22.76], [-5.53, 6.25, 23.0], [-4.27, 4.63, 23.38], [-3.14, 3.08, 23.61], [-0.4, 3.82, 24.31], [-1.38, 2.08, 24.08], [-2.58, 0.59, 24.25], [-0.04, 0.92, 24.77], [-1.58, 6.12, 24.78], [-3.94, 5.41, 25.08], [-6.45, 6.21, 6.97], [-9.9, 5.05, 7.35], [-8.47, 2.76, 7.53], [-10.96, 3.07, 7.83], [-9.73, 1.6, 8.26], [-8.87, 7.52, 7.91], [-5.99, 0.77, 8.77], [-7.0, 6.75, 8.64], [-8.31, 5.23, 9.03], [-5.61, 5.52, 9.29], [-7.03, 3.27, 9.52], [-9.13, 1.87, 10.0], [-7.38, 7.11, 10.78], [-9.58, 5.93, 11.09], [-11.07, 3.44, 11.37], [-8.45, 3.9, 11.64], [-9.64, 2.32, 11.95], [-10.61, 0.64, 11.97], [-7.87, 1.58, 12.58], [-6.86, 7.52, 12.65], [-5.65, 5.93, 12.89], [-8.29, 6.33, 13.13], [-6.83, 3.96, 13.44], [-10.2, 2.68, 13.78], [-6.48, 0.3, 14.57], [-9.85, 6.64, 14.91], [-8.4, 4.27, 15.22], [-11.03, 4.67, 15.46], [-9.82, 3.08, 15.7], [-8.81, 1.4, 15.77], [-6.03, 2.35, 16.4], [-7.04, 0.68, 16.47], [-8.25, 6.71, 16.71], [-5.62, 7.1, 16.95], [-7.07, 4.73, 17.26], [-9.26, 3.46, 17.6], [-7.42, 1.07, 18.39], [-9.61, 7.41, 18.73], [-11.07, 5.04, 19.04], [-8.43, 5.44, 19.28], [-9.64, 3.85, 19.53], [-10.65, 2.18, 19.6], [-7.84, 3.13, 20.23], [-6.88, 1.44, 20.22], [-5.67, 7.49, 20.5], [-8.31, 0.31, 20.79], [-6.83, 5.49, 21.07], [-10.19, 4.23, 21.39], [-6.45, 1.77, 22.25], [-9.79, 0.48, 22.69], [-8.45, 5.92, 22.82], [-11.08, 6.12, 23.1], [-9.79, 4.6, 23.4], [-8.78, 2.94, 23.32], [-6.14, 3.96, 24.07], [-6.98, 2.24, 23.98], [-8.18, 0.78, 24.6], [-5.59, 1.18, 24.72], [-7.03, 6.34, 24.8], [-9.14, 5.09, 25.1], [-6.22, 7.35, 37.83], [-6.84, 5.23, 36.73], [-6.22, 7.35, 35.44], [-6.84, 5.23, 34.22], [-6.22, 7.35, 32.99], [-6.84, 5.24, 31.8], [-6.22, 7.37, 30.53], [-6.85, 5.24, 29.45], [-6.25, 7.34, 27.99], [-6.7, 5.08, 27.19], [-3.75, 0.58, 37.83], [-4.37, 6.08, 36.73], [-3.75, 0.58, 35.44], [-4.36, 6.08, 34.22], [-3.75, 0.58, 32.99], [-4.37, 6.08, 31.73], [-3.77, 0.58, 30.54], [-4.37, 6.06, 29.24], [-3.83, 0.61, 28.06], [-4.32, 6.01, 26.87], [-4.98, 3.96, 37.83], [-5.6, 1.85, 36.73], [-4.99, 3.96, 35.44], [-5.6, 1.85, 34.22], [-4.98, 3.97, 32.99], [-5.61, 1.85, 31.74], [-4.98, 3.95, 30.53], [-5.62, 1.82, 29.24], [-4.87, 3.82, 28.04], [-5.57, 1.78, 26.69], [-1.28, 1.42, 37.83], [-1.89, 6.92, 36.73], [-1.28, 1.43, 35.44], [-1.89, 6.93, 34.22], [-1.28, 1.43, 32.99], [-1.89, 6.93, 31.82], [-1.25, 1.45, 30.54], [-1.9, 6.92, 29.48], [-1.25, 1.56, 28.08], [-1.93, 7.08, 27.24], [-2.51, 4.81, 37.83], [-3.13, 2.69, 36.73], [-2.51, 4.81, 35.44], [-3.13, 2.7, 34.22], [-2.51, 4.81, 32.99], [-3.13, 2.69, 31.76], [-2.51, 4.79, 30.53], [-3.1, 2.69, 29.32], [-2.42, 4.78, 28.02], [-3.02, 2.65, 26.84], [-9.93, 2.27, 37.83], [-10.55, 0.15, 36.73], [-9.93, 2.27, 35.44], [-10.54, 0.16, 34.22], [-9.93, 2.27, 32.99], [-10.54, 0.16, 31.72], [-9.92, 2.27, 30.51], [-10.56, 0.17, 29.18], [-9.9, 2.32, 28.03], [-10.69, 0.35, 26.7], [-0.04, 5.65, 37.83], [-0.66, 3.54, 36.73], [-0.04, 5.66, 35.44], [-0.66, 3.54, 34.22], [-0.04, 5.66, 32.99], [-0.64, 3.55, 31.74], [-0.01, 5.67, 30.51], [-0.58, 3.61, 29.26], [-0.0, 5.7, 27.95], [-0.62, 3.53, 26.75], [-7.45, 3.11, 37.83], [-8.07, 1.0, 36.73], [-7.46, 3.12, 35.44], [-8.07, 1.0, 34.22], [-7.45, 3.12, 32.99], [-8.08, 1.0, 31.73], [-7.46, 3.09, 30.52], [-8.09, 0.97, 29.22], [-7.42, 2.99, 28.0], [-8.2, 1.05, 26.7], [-8.69, 6.5, 37.83], [-9.31, 4.39, 36.73], [-8.69, 6.5, 35.44], [-9.31, 4.39, 34.22], [-8.69, 6.5, 32.99], [-9.3, 4.39, 31.73], [-8.72, 6.52, 30.51], [-9.26, 4.41, 29.25], [-8.69, 6.55, 27.99], [-9.21, 4.37, 26.86]], "relaxed_positions_A": [[-0.89, 6.21, 6.97], [-4.34, 5.05, 7.35], [-2.9, 2.76, 7.53], [-5.4, 3.07, 7.83], [-4.17, 1.6, 8.26], [-3.31, 7.52, 7.91], [-0.43, 0.77, 8.77], [-1.44, 6.75, 8.64], [-2.75, 5.23, 9.03], [-0.05, 5.52, 9.29], [-1.47, 3.27, 9.52], [-3.57, 1.87, 10.0], [-1.82, 7.11, 10.78], [-4.02, 5.93, 11.09], [-5.51, 3.44, 11.37], [-2.88, 3.9, 11.64], [-4.08, 2.32, 11.95], [-5.05, 0.64, 11.97], [-2.31, 1.58, 12.58], [-1.3, 7.52, 12.65], [-0.09, 5.93, 12.89], [-2.73, 6.33, 13.13], [-1.27, 3.96, 13.44], [-4.64, 2.68, 13.78], [-0.92, 0.3, 14.57], [-4.29, 6.64, 14.91], [-2.84, 4.27, 15.22], [-5.47, 4.67, 15.46], [-4.26, 3.08, 15.7], [-3.25, 1.4, 15.77], [-0.47, 2.35, 16.4], [-1.48, 0.68, 16.47], [-2.69, 6.71, 16.71], [-0.06, 7.1, 16.95], [-1.51, 4.73, 17.26], [-3.7, 3.46, 17.6], [-1.86, 1.07, 18.39], [-4.05, 7.41, 18.73], [-5.51, 5.04, 19.04], [-2.87, 5.44, 19.28], [-4.08, 3.85, 19.53], [-5.09, 2.18, 19.6], [-2.29, 3.12, 20.24], [-1.29, 1.44, 20.29], [-0.08, 7.5, 20.56], [-2.73, 0.3, 20.8], [-1.24, 5.48, 21.06], [-4.67, 4.18, 21.41], [-0.86, 1.84, 22.29], [-4.25, 0.53, 22.64], [-2.87, 5.78, 22.77], [-5.53, 6.24, 23.01], [-4.28, 4.61, 23.38], [-3.18, 3.04, 23.58], [-0.4, 3.82, 24.2], [-1.41, 2.07, 24.14], [-2.59, 0.57, 24.27], [-0.05, 0.91, 24.78], [-1.57, 6.1, 24.78], [-3.95, 5.36, 25.09], [-6.45, 6.21, 6.97], [-9.9, 5.05, 7.35], [-8.47, 2.76, 7.53], [-10.96, 3.07, 7.83], [-9.73, 1.6, 8.26], [-8.87, 7.52, 7.91], [-5.99, 0.77, 8.77], [-7.0, 6.75, 8.64], [-8.31, 5.23, 9.03], [-5.61, 5.52, 9.29], [-7.03, 3.27, 9.52], [-9.13, 1.87, 10.0], [-7.38, 7.11, 10.78], [-9.58, 5.93, 11.09], [-11.07, 3.44, 11.37], [-8.45, 3.9, 11.64], [-9.64, 2.32, 11.95], [-10.61, 0.64, 11.97], [-7.87, 1.58, 12.58], [-6.86, 7.52, 12.65], [-5.65, 5.93, 12.89], [-8.29, 6.33, 13.13], [-6.83, 3.96, 13.44], [-10.2, 2.68, 13.78], [-6.48, 0.3, 14.57], [-9.85, 6.64, 14.91], [-8.4, 4.27, 15.22], [-11.03, 4.67, 15.46], [-9.82, 3.08, 15.7], [-8.81, 1.4, 15.77], [-6.03, 2.35, 16.4], [-7.04, 0.68, 16.47], [-8.25, 6.71, 16.71], [-5.62, 7.1, 16.95], [-7.07, 4.73, 17.26], [-9.26, 3.46, 17.6], [-7.42, 1.07, 18.39], [-9.61, 7.41, 18.73], [-11.07, 5.04, 19.04], [-8.43, 5.44, 19.28], [-9.64, 3.85, 19.53], [-10.65, 2.18, 19.6], [-7.83, 3.13, 20.22], [-6.87, 1.43, 20.23], [-5.68, 7.49, 20.5], [-8.32, 0.32, 20.79], [-6.83, 5.48, 21.08], [-10.19, 4.23, 21.39], [-6.45, 1.77, 22.25], [-9.82, 0.49, 22.69], [-8.45, 5.91, 22.81], [-11.08, 6.14, 23.09], [-9.8, 4.59, 23.39], [-8.78, 2.93, 23.31], [-6.14, 3.94, 24.05], [-7.0, 2.22, 23.99], [-8.2, 0.76, 24.62], [-5.6, 1.16, 24.73], [-7.05, 6.32, 24.79], [-9.15, 5.06, 25.1], [-6.22, 7.33, 37.85], [-6.84, 5.22, 36.75], [-6.22, 7.34, 35.45], [-6.84, 5.22, 34.24], [-6.22, 7.34, 33.01], [-6.84, 5.22, 31.81], [-6.22, 7.36, 30.53], [-6.85, 5.22, 29.45], [-6.25, 7.32, 28.0], [-6.72, 5.08, 27.2], [-3.75, 0.56, 37.85], [-4.37, 6.07, 36.75], [-3.75, 0.57, 35.45], [-4.36, 6.07, 34.24], [-3.75, 0.57, 33.01], [-4.36, 6.07, 31.74], [-3.77, 0.57, 30.55], [-4.37, 6.04, 29.25], [-3.83, 0.6, 28.06], [-4.32, 5.99, 26.87], [-4.98, 3.95, 37.85], [-5.6, 1.83, 36.75], [-4.99, 3.95, 35.45], [-5.6, 1.84, 34.24], [-4.98, 3.95, 33.01], [-5.6, 1.84, 31.75], [-4.98, 3.94, 30.53], [-5.62, 1.81, 29.24], [-4.88, 3.8, 28.03], [-5.58, 1.75, 26.69], [-1.27, 1.41, 37.85], [-1.89, 6.91, 36.75], [-1.28, 1.41, 35.45], [-1.89, 6.92, 34.24], [-1.27, 1.41, 33.01], [-1.89, 6.91, 31.83], [-1.27, 1.44, 30.55], [-1.9, 6.91, 29.48], [-1.27, 1.52, 28.09], [-1.94, 7.05, 27.24], [-2.51, 4.8, 37.85], [-3.13, 2.68, 36.75], [-2.51, 4.8, 35.45], [-3.13, 2.68, 34.24], [-2.51, 4.8, 33.01], [-3.13, 2.68, 31.78], [-2.5, 4.77, 30.54], [-3.12, 2.67, 29.31], [-2.44, 4.77, 28.03], [-3.0, 2.63, 26.82], [-9.93, 2.26, 37.85], [-10.54, 0.14, 36.75], [-9.93, 2.26, 35.45], [-10.54, 0.14, 34.24], [-9.93, 2.26, 33.01], [-10.55, 0.15, 31.73], [-9.92, 2.25, 30.52], [-10.56, 0.16, 29.18], [-9.91, 2.31, 28.03], [-10.7, 0.34, 26.71], [-0.04, 5.64, 37.85], [-0.66, 3.53, 36.75], [-0.04, 5.65, 35.45], [-0.66, 3.53, 34.24], [-0.04, 5.65, 33.01], [-0.64, 3.54, 31.76], [-0.01, 5.66, 30.52], [-0.59, 3.58, 29.28], [-0.01, 5.67, 27.96], [-0.65, 3.49, 26.79], [-7.45, 3.1, 37.85], [-8.07, 0.99, 36.75], [-7.46, 3.11, 35.45], [-8.07, 0.99, 34.24], [-7.45, 3.11, 33.01], [-8.08, 0.99, 31.74], [-7.45, 3.08, 30.52], [-8.09, 0.97, 29.21], [-7.42, 2.99, 27.99], [-8.2, 1.05, 26.71], [-8.69, 6.49, 37.85], [-9.31, 4.37, 36.75], [-8.69, 6.49, 35.45], [-9.31, 4.38, 34.24], [-8.69, 6.49, 33.01], [-9.3, 4.37, 31.74], [-8.72, 6.51, 30.52], [-9.27, 4.39, 29.25], [-8.7, 6.54, 27.98], [-9.22, 4.36, 26.86]], "largest_force_eV_per_A": 0.057}, "run_times": ["structure search with the learned potential PET-MAD and D3 (210 atoms): 700 s on 16 vCPUs (AMD EPYC).", "r²SCAN+rVV10 potentials and edges of a bulk crystal in our DFT code (24 atoms): 8 s on 16 vCPUs (AMD EPYC).", "HSE06 band edges of a bulk crystal in our DFT code (24 atoms): 14 s on 60 vCPUs (AMD EPYC).", "r²SCAN+rVV10 relaxation of a slab in our DFT code, 3 runs (90 to 210 atoms): 79 to 1,164 s each on 16 vCPUs (AMD EPYC, Intel Xeon).", "r²SCAN+rVV10 single point of a slab in our DFT code (210 atoms): 917 s on 60 vCPUs (AMD EPYC).", "r²SCAN+rVV10 single point of a slab in our DFT code, 2 runs (90 to 120 atoms): 114 to 124 s each on 16 vCPUs (AMD EPYC)."]}